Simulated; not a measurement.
{"formula": "Ba3BAsS7", "space_group": "Pnma", "property": "phonon spectrum", "method": {"name": "harmonic phonons by finite displacements in r²SCAN+rVV10", "program": "The DFT code for the forces and phonopy 4.13 for the interpolation, with our own scripts for the force constants and sums", "known_error": "In our tests of r²SCAN on insulators without moments, the highest optical frequency at Γ, without any longitudinal shift, was typically 1.3% from the measured one (91 crystals) and the entropy at 298 K 1.2% (62), with nine in ten within about 6 and 4%, but one soft polar mode was 30% too low."}, "notes": ["The force constants are from frozen waves at 8 distinct wavevectors, on a superlattice that is at least 13 Å across.", "The LO–TO splitting is from Born charges and ε∞ found by perturbation theory with r²SCAN.", "The sums over the modes are given whether or not the crystal survives to each temperature, and leave out anharmonicity and thermal expansion.", "An instability between the calculated wavevectors could be missed, as could a weak one to a uniform strain.", "The Debye temperature is that of a Debye spectrum with the same mean frequency, and can lie far from the usual one, which rests on the sound waves.", "The dispersion's lines are in the reciprocal axes of the conventional cell, and run from Γ up to the wave that doubles the primitive cell. A point with * is interpolated, which is least sure for the lowest branches, and can make a real mode imaginary. At ζ = 0 the longitudinal modes have their shift for that direction. Only the lowest and the highest modes are listed, and … stands for the rest.", "Wavevectors q are in the reciprocal axes of the conventional cell.", "The remaining notes are on the crystal's structure and ground state.", "The gap in r²SCAN+rVV10 is typically 20 to 30% too narrow, by our tests."], "values": {"has_imaginary_modes": false, "highest_frequency_cm-1": 864, "optical_frequencies_at_gamma_cm-1": [26, 26, 31, 39, 45, 45, 45, 48, 50, 51, 51, 54, 56, 58, 58, 59, 60, 61, 62, 63, 64, 66, 66, 67, 69, 69, 71, 75, 76, 81, 81, 82, 82, 87, 87, 87, 88, 89, 90, 91, 97, 97, 97, 98, 100, 101, 102, 104, 108, 110, 111, 112, 112, 115, 115, 115, 116, 117, 120, 120, 121, 123, 123, 123, 127, 128, 132, 132, 134, 142, 150, 150, 152, 153, 154, 154, 155, 156, 158, 167, 170, 171, 174, 184, 185, 195, 199, 200, 201, 213, 213, 218, 218, 219, 220, 221, 223, 242, 250, 252, 252, 252, 252, 252, 252, 307, 307, 308, 309, 395, 396, 396, 396, 421, 421, 427, 428, 430, 430, 432, 432, 440, 440, 440, 450, 452, 452, 453, 454, 468, 468, 468, 469, 826, 826, 833, 833, 833, 833, 845, 864], "frequencies_at_zone_boundary_cm-1": {"q = (0, 0, 1/2)": [15, 15, 16, 16, 33, 33, 39, 39, 47, 47, 47, 47, 49, 49, 50, 50, 60, 60, 60, 60, 61, 61, 62, 62, 68, 68, 69, 69, 71, 71, 78, 78, 81, 81, 82, 82, 88, 88, 89, 89, 89, 89, 92, 92, 97, 97, 100, 100, 102, 102, 108, 108, 110, 110, 113, 113, 115, 115, 116, 116, 118, 118, 122, 122, 123, 123, 126, 126, 128, 128, 135, 135, 150, 150, 152, 152, 153, 153, 155, 155, 157, 157, 171, 171, 175, 175, 184, 184, 196, 196, 203, 203, 213, 213, 218, 218, 220, 220, 223, 223, 251, 251, 252, 252, 252, 252, 252, 252, 307, 307, 309, 309, 396, 396, 396, 396, 421, 421, 428, 428, 430, 430, 432, 432, 440, 440, 449, 449, 452, 452, 455, 455, 468, 468, 469, 469, 826, 826, 833, 833, 833, 833, 864, 864], "q = (1/2, 0, 0)": [29, 29, 36, 36, 37, 37, 40, 40, 43, 43, 47, 47, 53, 53, 53, 53, 61, 61, 61, 61, 64, 64, 66, 66, 67, 67, 69, 69, 73, 73, 75, 75, 82, 82, 83, 83, 86, 86, 87, 87, 89, 89, 91, 91, 92, 92, 96, 96, 100, 100, 100, 100, 106, 106, 111, 111, 112, 112, 114, 114, 116, 116, 121, 121, 130, 130, 132, 132, 132, 132, 136, 136, 144, 144, 148, 148, 155, 155, 156, 156, 166, 166, 172, 172, 175, 175, 183, 183, 194, 194, 202, 202, 215, 215, 216, 216, 221, 221, 228, 228, 244, 244, 252, 252, 252, 252, 252, 252, 308, 308, 308, 308, 395, 395, 397, 397, 420, 420, 429, 429, 433, 433, 433, 433, 440, 440, 445, 445, 453, 453, 453, 453, 468, 468, 468, 468, 833, 833, 833, 833, 835, 835, 838, 838], "q = (1/2, 0, 1/2)": [30, 30, 33, 33, 37, 37, 40, 40, 44, 44, 44, 44, 53, 53, 58, 58, 60, 60, 60, 60, 64, 64, 66, 66, 66, 66, 68, 68, 74, 74, 75, 75, 79, 79, 83, 83, 85, 85, 90, 90, 91, 91, 91, 91, 92, 92, 95, 95, 100, 100, 100, 100, 105, 105, 111, 111, 113, 113, 113, 113, 116, 116, 122, 122, 130, 130, 132, 132, 132, 132, 136, 136, 144, 144, 148, 148, 156, 156, 156, 156, 167, 167, 171, 171, 175, 175, 183, 183, 194, 194, 202, 202, 215, 215, 216, 216, 221, 221, 227, 227, 244, 244, 252, 252, 252, 252, 252, 252, 308, 308, 308, 308, 395, 395, 397, 397, 420, 420, 429, 429, 432, 432, 433, 433, 441, 441, 445, 445, 453, 453, 453, 453, 468, 468, 468, 468, 833, 833, 833, 833, 836, 836, 837, 837], "q = (0, 1/2, 1/2)": [39, 39, 45, 45, 47, 47, 50, 50, 50, 50, 57, 57, 58, 58, 62, 62, 64, 64, 65, 65, 68, 68, 70, 70, 73, 73, 77, 77, 80, 80, 84, 84, 85, 85, 88, 88, 90, 90, 93, 93, 96, 96, 97, 97, 98, 98, 104, 104, 106, 106, 107, 107, 113, 113, 120, 120, 122, 122, 124, 124, 125, 125, 125, 125, 130, 130, 132, 132, 138, 138, 142, 142, 144, 144, 148, 148, 152, 152, 157, 157, 172, 172, 174, 174, 185, 185, 186, 186, 190, 190, 191, 191, 204, 204, 204, 204, 225, 225, 227, 227, 242, 242, 244, 244, 263, 263, 263, 263, 301, 301, 303, 303, 392, 392, 392, 392, 420, 420, 420, 420, 432, 432, 433, 433, 448, 448, 449, 449, 450, 450, 451, 451, 465, 465, 466, 466, 816, 816, 830, 830, 839, 839, 850, 850], "q = (0, 1/2, 0)": [40, 40, 41, 41, 48, 48, 49, 49, 51, 51, 56, 56, 59, 59, 62, 62, 63, 63, 65, 65, 69, 69, 71, 71, 72, 72, 74, 74, 81, 81, 85, 85, 87, 87, 89, 89, 90, 90, 95, 95, 96, 96, 96, 96, 100, 100, 101, 101, 105, 105, 106, 106, 112, 112, 120, 120, 122, 122, 124, 124, 124, 124, 126, 126, 129, 129, 132, 132, 139, 139, 142, 142, 144, 144, 147, 147, 152, 152, 158, 158, 172, 172, 174, 174, 185, 185, 186, 186, 190, 190, 190, 190, 204, 204, 204, 204, 226, 226, 226, 226, 242, 242, 244, 244, 263, 263, 263, 263, 301, 301, 303, 303, 392, 392, 392, 392, 420, 420, 420, 420, 432, 432, 433, 433, 448, 448, 449, 449, 450, 450, 451, 451, 465, 465, 466, 466, 816, 816, 830, 830, 839, 839, 850, 850], "q = (1/2, 1/2, 1/2)": [44, 44, 44, 44, 55, 55, 55, 55, 58, 58, 58, 58, 62, 62, 62, 62, 66, 66, 66, 66, 69, 69, 69, 69, 74, 74, 74, 74, 80, 80, 80, 80, 83, 83, 83, 83, 90, 90, 90, 90, 95, 95, 95, 95, 100, 100, 100, 100, 105, 105, 105, 105, 118, 118, 118, 118, 122, 122, 122, 122, 128, 128, 128, 128, 132, 132, 132, 132, 140, 140, 140, 140, 142, 142, 142, 142, 156, 156, 156, 156, 173, 173, 173, 173, 186, 186, 186, 186, 188, 188, 188, 188, 207, 207, 207, 207, 226, 226, 226, 226, 242, 242, 242, 242, 263, 263, 263, 263, 302, 302, 302, 302, 392, 392, 392, 392, 419, 419, 419, 419, 433, 433, 433, 433, 449, 449, 449, 449, 450, 450, 450, 450, 466, 466, 466, 466, 823, 823, 823, 823, 843, 843, 843, 843], "q = (1/2, 1/2, 0)": [44, 44, 44, 44, 56, 56, 56, 56, 58, 58, 58, 58, 61, 61, 61, 61, 65, 65, 65, 65, 71, 71, 71, 71, 73, 73, 73, 73, 79, 79, 79, 79, 83, 83, 83, 83, 90, 90, 90, 90, 94, 94, 94, 94, 101, 101, 101, 101, 104, 104, 104, 104, 118, 118, 118, 118, 122, 122, 122, 122, 128, 128, 128, 128, 132, 132, 132, 132, 140, 140, 140, 140, 142, 142, 142, 142, 156, 156, 156, 156, 173, 173, 173, 173, 186, 186, 186, 186, 188, 188, 188, 188, 207, 207, 207, 207, 226, 226, 226, 226, 242, 242, 242, 242, 263, 263, 263, 263, 302, 302, 302, 302, 392, 392, 392, 392, 419, 419, 419, 419, 433, 433, 433, 433, 449, 449, 449, 449, 450, 450, 450, 450, 466, 466, 466, 466, 823, 823, 823, 823, 843, 843, 843, 843]}, "dispersion_cm-1": {"(ζ, 0, 0)": {"ζ = 0": [0, 0, 0, 26, 26, 31, 39, 45, 45, 45, 48, 50, 51, 51, 54, 56, 58, "…", 833, 833, 833, 845, 864], "ζ = 1/4*": [15, 19, 30, 33, 35, 37, 37, 40, 41, 44, 48, 49, 51, 51, 53, "…", 833, 833, 833, 842, 853], "ζ = 1/2": [29, 29, 36, 36, 37, 37, 39, 39, 43, 43, 47, 47, 53, 53, 53, 53, 61, 61, 61, 61, 64, 64, 66, 66, 67, 67, 69, 69, 73, 73, "…", 468, 468, 833, 833, 833, 833, 835, 835, 838, 838]}, "(0, ζ, 0)": {"ζ = 0": [0, 0, 0, 26, 26, 31, 39, 45, 45, 45, 48, 50, 51, 54, 56, 58, 59, "…", 833, 833, 845, 847, 864], "ζ = 1/4*": [22, 24, 31, 41, 41, 44, 48, 48, 50, 52, 54, 55, 57, 58, 59, "…", 835, 835, 838, 843, 846, 849], "ζ = 1/2": [40, 40, 41, 41, 48, 48, 49, 49, 51, 51, 56, 56, 59, 59, 62, 62, 63, 63, 65, 65, 69, 69, 71, 71, 72, 72, 74, 74, 81, 81, "…", 466, 466, 816, 816, 830, 830, 839, 839, 850, 850]}, "(0, 0, ζ)": {"ζ = 0": [0, 0, 0, 26, 26, 31, 39, 45, 45, 45, 48, 50, 51, 51, 54, 56, 58, "…", 833, 833, 833, 864, 864], "ζ = 1/4*": [7, 8, 17, 21, 23, 35, 42, 42, 45, 47, 48, 49, 49, 50, 51, "…", 833, 833, 833, 864, 864], "ζ = 1/2": [15, 15, 16, 16, 33, 33, 39, 39, 47, 47, 47, 47, 49, 49, 50, 50, 60, 60, 60, 60, 61, 61, 62, 62, 68, 68, 69, 69, 71, 71, "…", 469, 469, 826, 826, 833, 833, 833, 833, 864, 864]}}, "density_of_states": {"bin_width_cm-1": 50, "percent_of_modes": [6, 27, 20, 11, 8, 3, 3, 3, 9, 5, 0, 0, 0, 0, 0, 0, 5, 0]}, "mean_frequency_cm-1": 220, "mean_frequency_by_element_cm-1": {"Ba": 79, "B": 627, "As": 232, "S": 221}, "debye_temperature_of_the_mean_frequency_K": 423, "widest_gap_cm-1": 347, "branch_groups": [{"branches": 100, "range_cm-1": [0, 231], "kinetic_energy_percent": {"S": 55, "Ba": 36}}, {"branches": 8, "range_cm-1": [240, 263], "kinetic_energy_percent": {"S": 90}}, {"branches": 4, "range_cm-1": [301, 309], "kinetic_energy_percent": {"S": 95}}, {"branches": 4, "range_cm-1": [392, 397], "kinetic_energy_percent": {"S": 98}}, {"branches": 16, "range_cm-1": [418, 456], "kinetic_energy_percent": {"S": 68, "As": 25}}, {"branches": 4, "range_cm-1": [465, 469], "kinetic_energy_percent": {"B": 64, "S": 36}}, {"branches": 8, "range_cm-1": [816, 864], "kinetic_energy_percent": {"B": 84, "S": 16}}], "zero_point_energy_meV_per_atom": 41.0, "vibrational_free_energy_meV_per_atom": {"50 K": 40, "100 K": 35, "200 K": 15, "298 K": -15, "600 K": -148, "1000 K": -382}, "vibrational_entropy_J_per_K_mol_atoms": {"50 K": 5.1, "100 K": 13.1, "200 K": 25.2, "298 K": 33.6, "600 K": 49.7, "1000 K": 62.2}, "isochoric_heat_capacity_J_per_K_mol_atoms": {"50 K": 8.5, "100 K": 14.7, "200 K": 19.8, "298 K": 21.9, "600 K": 24.0, "1000 K": 24.6}, "isochoric_specific_heat_at_298_K_J_per_g_K": 0.365, "mean_on_site_force_constant_N_per_m": {"Ba": 61, "B": 291, "As": 342, "S": 132}, "rms_displacement_along_one_axis_at_298_K_Å": {"Ba": 0.12, "B": 0.111, "As": 0.102, "S": 0.131}, "rms_displacement_along_one_axis_at_0_K_Å": {"Ba": 0.043, "B": 0.062, "As": 0.041, "S": 0.06}, "rms_displacement_by_axis_at_298_K_Å": {"Ba": {"a": 0.117, "b": 0.131, "c": 0.112}, "B": {"a": 0.109, "b": 0.117, "c": 0.107}, "As": {"a": 0.104, "b": 0.099, "c": 0.103}, "S": {"a": 0.135, "b": 0.13, "c": 0.126}}}, "structure": {"cell": {"a": 8.868, "b": 6.652, "c": 21.18}, "sites": [["Ba", "4c", 0.009, 0.25, 0.103], ["Ba", "4c", 0.4085, 0.25, 0.7757], ["Ba", "4c", 0.4882, 0.25, 0.0761], ["B", "4c", 0.2629, 0.25, 0.2279], ["As", "4c", 0.2352, 0.25, 0.9425], ["S", "4c", 0.0807, 0.25, 0.8638], ["S", "4c", 0.2094, 0.25, 0.3113], ["S", "4c", 0.4734, 0.25, 0.9186], ["S", "8d", 0.2103, 0.5136, 0.0007], ["S", "8d", 0.2178, 0.5178, 0.6834]], "relaxed_in": "r²SCAN+rVV10", "starting_structure": "a guess, made by putting other elements into another crystal's structure, and relaxing or resizing it with learned potentials"}, "ground_state": {"method": "r²SCAN+rVV10", "program": "dft", "energy_above_hull_meV_per_atom": 2, "magnetic_order": "none"}, "notes_on_the_results": {"notes": ["The optical frequencies at Γ are without the shift of the longitudinal modes, which takes none above the highest.", "The zone's boundary is listed only where a wave doubles the cell. The softest mode there has 54% of its kinetic energy on Ba, 33% on S and 10% on As, and moves the atoms mostly along b. S moves furthest."]}, "run_times": {"this_property": ["r²SCAN+rVV10 single point, 184 runs: from 22 s (48 atoms, 32 k-points) to 4.5 min (96 atoms, 16 k-points) on 16 vCPUs, summing to 4.8 h.", "r²SCAN DFPT permittivity and Born charges with their ground state (48 atoms, 12 k-points, further k-points of its own for the field's response): 79 s on 16 vCPUs (AMD EPYC).", "phonopy, phonon spectrum and thermal properties from given force constants (48 atoms): 13 s on 4 vCPUs (AMD EPYC).", "phonopy, phonon density of states from given force constants (48 atoms): 3 s on 4 vCPUs (AMD EPYC).", "phonopy, phonon dispersion from given force constants (48 atoms): 3 s on 4 vCPUs (AMD EPYC).", "Together these used 78 vCPU-hours."]}}